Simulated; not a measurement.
{"formula": "Rb4ScSbCl12", "space_group": "P4/mmm", "property": "Bader charges", "method": {"name": "r²SCAN+rVV10, with Bader's analysis of the density", "program": "our DFT code", "known_error": "In our tests on over 100 crystals, our DFT code's and VASP's mean charges of an element differed by 0.01 e in the median, and by about 0.3 e at most, in perchlorates, where our DFT code's match a calculation with all the electrons."}, "notes": ["Sites are numbered by element in the order of the structure's list, and are given only where an element's atoms differ by 0.05 e or more.", "A Bader charge is not an oxidation state: in a salt it's usually smaller, and in an alloy it also counts how the atoms share the space.", "Our own script averages the atoms' charges, and gives any maximum of the density on a bond between two like atoms of a non-metal or metalloid to those atoms.", "The values leave out spin–orbit coupling.", "The remaining notes are on the crystal's structure and ground state.", "The gap of a halide in r²SCAN+rVV10 is typically 25 to 35% too narrow, by our tests."], "structure": {"cell": {"a": 7.112, "c": 9.903}, "sites": [["Rb", "4i", 0, 0.5, 0.2247], ["Sc", "1a", 0, 0, 0], ["Sb", "1d", 0.5, 0.5, 0.5], ["Cl", "2g", 0, 0, 0.252], ["Cl", "2h", 0.5, 0.5, 0.259], ["Cl", "4j", 0.2466, 0.2466, 0], ["Cl", "4k", 0.262, 0.262, 0.5]], "relaxed_in": "r²SCAN+rVV10", "starting_structure": "a guess, made by putting other elements into another crystal's structure, and relaxing or resizing it with learned potentials"}, "values": {"mean_charges_e": {"Rb": 0.88, "Sc": 2.01, "Sb": 2.33, "Cl": -0.65}, "charges_of_unlike_sites_e": {"Cl1": -0.76, "Cl2": -0.54, "Cl3": -0.76, "Cl4": -0.55}, "mean_basin_volumes_Å3": {"Rb": 27.3, "Sc": 9.4, "Sb": 12.2, "Cl": 30.8}}, "ground_state": {"method": "r²SCAN+rVV10", "program": "our DFT code", "energy_above_hull_meV_per_atom": 0, "magnetic_order": "none"}, "run_times": {"this_property": ["Our DFT code, r²SCAN+rVV10 single point with Bader charges (18 atoms, 72 k-points): 64 s on 4 vCPUs (Intel Xeon)."]}}